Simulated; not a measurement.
{"formula": "Y3Ta2N6", "space_group": "I4/mmm", "property": "plasma frequency and Fermi velocity", "method": {"name": "r²SCAN", "program": "The DFT code and BoltzTraP2 26.3.1", "known_error": "In our tests on 28 metals, its plasma frequencies missed the measured ones by 13% in the median and were mostly too high, most of all in the magnets Fe and FeSn, at 1.7 and 2.6 times the measured."}, "notes": ["BoltzTraP2 interpolated the bands from 335 irreducible k-points. The sums over the Fermi surface are at 300 K, without spin–orbit coupling. The plasma frequency is Drude's, unscreened. All electrons are taken to have one mean free path λ, which isn't calculated. Correlations that make electrons heavier are left out."], "values": {"plasma_frequency_eV": 3.19, "rms_fermi_velocity_1e5_m_per_s": 7.24, "resistivity_times_mean_free_path_1e-16_ohm_m2": 35.4, "lowest_plasma_frequency_eV": 0.43, "highest_plasma_frequency_eV": 3.89, "resistivity_times_mean_free_path_along_best_axis_1e-16_ohm_m2": 23.8, "resistivity_times_mean_free_path_along_worst_axis_1e-16_ohm_m2": null}, "structure": {"cell": {"a": 3.992, "c": 18.95}, "sites": [["Y", "2a", 0, 0, 0], ["Y", "4e", 0, 0, 0.1793], ["Ta", "4e", 0, 0, 0.399], ["N", "4e", 0, 0, 0.2972], ["N", "8g", 0, 0.5, 0.0834]], "relaxed_in": "r²SCAN", "starting_structure": "a guess, made by putting other elements into another crystal's structure, and relaxing or resizing it with learned potentials"}, "ground_state": {"method": "r²SCAN", "program": "dft", "energy_above_hull_meV_per_atom": 115, "magnetic_order": "none"}, "notes_on_the_results": {"notes": ["The plasma frequency is 3.89 eV in the ab plane and 0.43 along c, with a root mean square of 3.19. On their own k-mesh, these sums have 0.10 states per eV and atom at the Fermi level.", "The resistivity times λ is 23.8 × 10⁻¹⁶ Ω m² in the ab plane and 1700 along c, with a harmonic mean of 35.4. A product of over 999 isn't given as a value, since it is only rough, and the k-mesh's noise can make it far too low."]}, "run_times": {"this_property": ["r²SCAN single point with band energies (11 atoms, 400 k-points, bands at 60 k-points): 16 s on 4 vCPUs (AMD EPYC).", "r²SCAN single point with band energies, 4 runs (11 atoms, 400 k-points): from 11 s (bands at 335 k-points) to 17 s (bands at 320 k-points) on 16 vCPUs, summing to 56 s.", "BoltzTraP2, band interpolation and Boltzmann transport, 3 runs (11 atoms, 4 bands): from 3 s (60 irreducible k-points) to 3 s (335 irreducible k-points) on 4 vCPUs (Intel Xeon), summing to 9 s.", "Together these used 17 vCPU-minutes."]}}